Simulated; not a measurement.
{"title": "Be dissolved in Ta₂AlC", "series": ["Be in conducting carbides, between the sites", "Be in conducting carbides, on a metal's site", "Be in conducting carbides, on a non-metal's site", "Guests in Ta₂AlC, between the sites", "Guests in Ta₂AlC, on the Al site", "Guests in Ta₂AlC, on the C site", "Guests in Ta₂AlC, on the Ta site"], "method": "Plane-wave PAW DFT in our DFT code, in a neutral periodic cell of the ideal crystal, of fixed size, at 0 K, with no zero-point energy or spin–orbit coupling. The learned potential PET-OMat-S 1.0 proposed starting structures, and gives none of the values. r²SCAN relaxed them with quicker settings: a 2×2×2 k-mesh, a smearing of 0.2 eV, coarser grids, larger cores for a host's late metals, and plane waves that fade out around 390 eV. r²SCAN's energies are single points at those structures, on a 6×6×5 mesh (interpolated from a coarser one) with that cutoff at 390 eV and a search for lower electronic and magnetic states, and are extrapolated from a smearing of 0.1 eV to none. PBEsol, RPBE and optB86b-vdW gave single points on the coarse mesh, with spin only where r²SCAN has moments and with those structures stretched to each one's own lattice, and take r²SCAN's correction for the mesh. Tantalum has 13 valence electrons.", "definitions": "A solution energy is that of putting one guest atom in the crystal, and is positive where that costs energy. The guest comes from hexagonal close-packed Be. A removed host atom joins its own pure element (body-centred cubic Ta; face-centred cubic Al; diamond), so energies for different sites aren't for one equilibrium. A relaxation volume is by how much the defect would swell the crystal at a fixed shape (which the bulk modulus also assumes), from the cell's pressure. The strain energy is roughly what that swelling would take off the solution energy, and hasn't been taken off.", "known_errors": "These solution energies haven't been checked against measurements. In tests, a final mesh 1.6 times as dense moved 9 solution energies by 0.03 eV on average (0.9% of their size, and 0.06 eV at most). Cells of twice the size moved 15 solution energies by 0.05 eV on average (1.4% of their size, and 0.19 eV at most). VASP in our DFT code's place moved 9 solution energies by 0.01 eV on average (0.3% of their size, and 0.03 eV at most).", "host": {"name": "Ta₂AlC", "structure": "layered MAX phase", "space_group": "P6_3/mmc (194)", "r²SCAN lattice constants, Å": [3.076, 3.076, 13.93], "r²SCAN bulk modulus, GPa": 205, "supercell": "128 sites, at least 12.3 Å from their images", "formation energy, eV per atom": {"r²SCAN": -0.62, "PBEsol": -0.58, "RPBE": -0.56, "optB86b-vdW": -0.57}}, "sites": {"on the Ta site": {"solution energy, eV": {"against pure Ta": {"r²SCAN": 2.37, "PBEsol": 2.38, "RPBE": 2.19, "optB86b-vdW": 2.27}}, "agreement": "r²SCAN, PBEsol, RPBE and optB86b-vdW put it from 2.19 to 2.38 eV, a spread of 8% of r²SCAN's value.", "in r²SCAN": {"guest's nearest atoms' distances, Å": {"C": [1.89, 1.9, 1.9]}, "guest's moment, μB": 0.0, "relaxation volume, Å³": -3.3, "those distances in the perfect crystal, Å": {"C": [2.18, 2.18, 2.18]}, "guest's distance from the site, Å": 0.51, "largest move of a host atom, Å": 0.09, "strain energy of the fixed cell, eV": 0.0, "atoms around the guest (x y z from it, Å)": "C 0.00 -1.75 -0.73; C -1.51 0.88 -0.73; C 1.51 0.88 -0.73; Ta 1.53 -0.88 -2.01; Ta -1.53 -0.88 -2.01; Ta 0.00 1.78 -2.01; Ta 1.52 2.62 0.51; Ta -1.52 2.62 0.51; Ta 3.03 0.01 0.50; Ta -3.03 0.01 0.50; Ta 1.51 -2.64 0.50; Ta -1.51 -2.64 0.50; Al -1.47 -0.84 2.71; Al 1.47 -0.84 2.71; Al 0.00 1.70 2.72"}}, "on the Al site": {"solution energy, eV": {"against pure Al": {"r²SCAN": 1.07, "PBEsol": 1.08, "RPBE": 0.99, "optB86b-vdW": 1.04}}, "agreement": "r²SCAN, PBEsol, RPBE and optB86b-vdW put it from 0.99 to 1.08 eV, a spread of 8% of r²SCAN's value.", "in r²SCAN": {"guest's nearest atoms' distances, Å": {"Ta": [2.81, 2.81, 2.82, 2.82, 2.83, 2.83], "Al": [3.02, 3.03, 3.03, 3.04, 3.04, 3.04]}, "guest's moment, μB": 0.0, "relaxation volume, Å³": -3.4, "those distances in the perfect crystal, Å": {"Ta": [2.85, 2.85, 2.85, 2.85, 2.85, 2.85], "Al": [3.08, 3.08, 3.08, 3.08, 3.08, 3.08]}, "guest's distance from the site, Å": 0.01, "largest move of a host atom, Å": 0.05, "strain energy of the fixed cell, eV": 0.0, "atoms around the guest (x y z from it, Å)": "Ta -1.52 0.86 -2.20; Ta -1.52 0.86 2.21; Ta 1.53 0.86 2.20; Ta 1.53 0.86 -2.20; Ta 0.00 -1.78 -2.20; Ta 0.00 -1.78 2.20; Al -1.51 2.62 0.00; Al 1.51 2.62 0.00; Al -3.03 -0.02 0.00; Al 3.04 -0.02 0.00; Al -1.52 -2.63 0.00; Al 1.52 -2.63 0.00"}}, "on the C site": {"solution energy, eV": {"against pure C": {"r²SCAN": 2.46, "PBEsol": 2.52, "RPBE": 2.32, "optB86b-vdW": 2.44}}, "agreement": "r²SCAN, PBEsol, RPBE and optB86b-vdW put it from 2.32 to 2.52 eV, a spread of 8% of r²SCAN's value.", "in r²SCAN": {"guest's nearest atoms' distances, Å": {"Ta": [2.24, 2.24, 2.24, 2.24, 2.24, 2.24]}, "guest's moment, μB": 0.0, "relaxation volume, Å³": 5.0, "those distances in the perfect crystal, Å": {"Ta": [2.18, 2.18, 2.18, 2.18, 2.18, 2.18]}, "guest's distance from the site, Å": 0.0, "largest move of a host atom, Å": 0.07, "strain energy of the fixed cell, eV": 0.01, "atoms around the guest (x y z from it, Å)": "Ta 0.00 -1.83 -1.29; Ta 0.00 1.83 1.29; Ta 1.59 0.92 -1.28; Ta -1.59 0.92 -1.28; Ta -1.59 -0.92 1.28; Ta 1.59 -0.92 1.28; C -1.55 2.68 0.00; C -1.55 -2.68 0.00; C 1.55 2.68 0.00; C 1.55 -2.68 0.00; C -3.09 0.00 0.00; C 3.09 0.00 0.00"}}, "added, as an interstitial": {"solution energy, eV": {"r²SCAN": 0.86, "PBEsol": 0.85, "RPBE": 0.88, "optB86b-vdW": 0.83}, "agreement": "r²SCAN, PBEsol, RPBE and optB86b-vdW put it from 0.83 to 0.88 eV, a spread of 6% of r²SCAN's value.", "in r²SCAN": {"form": "The guest lies off the sites, 1.77 Å from the nearest.", "guest's nearest atoms' distances, Å": {"Al": [2.19, 2.19, 2.19], "Ta": [2.76, 2.76, 2.77, 2.77, 2.77, 2.77]}, "guest's moment, μB": 0.0, "relaxation volume, Å³": 4.1, "atoms around the guest (x y z from it, Å)": "Al 0.00 -2.19 0.00; Al -1.89 1.11 0.00; Al 1.89 1.11 0.00; Ta 0.00 1.75 2.13; Ta 0.00 1.75 -2.14; Ta -1.52 -0.88 2.13; Ta 1.52 -0.88 2.13; Ta -1.52 -0.88 -2.14; Ta 1.52 -0.88 -2.14; C 0.00 0.01 3.43; C 0.00 0.01 -3.43", "strain energy of the fixed cell, eV": 0.01}}}, "run_times": ["r²SCAN relaxation of the perfect supercell, in our DFT code (128 atoms): 80 s on 16 vCPUs (AMD EPYC).", "r²SCAN single points at the full cutoff, on the fine mesh with a search for lower electronic states, and on the coarse mesh, in our DFT code (128 atoms): 468 s on 32 vCPUs (AMD EPYC).", "single points in PBEsol, RPBE, optB86b-vdW, in our DFT code (128 atoms): 204 s on 8 vCPUs (AMD EPYC).", "relaxations of a reference crystal or molecule in each functional, in our DFT code, 10 runs (1 to 8 atoms): 4 to 43 s each on 8 vCPUs (AMD EPYC, Intel Xeon).", "a search for single sites' forms with the learned potential PET-OMat-S 1.0, which only proposes structures, 3 runs (128 atoms): 66 to 129 s each on 4 vCPUs (AMD EPYC).", "r²SCAN relaxations of one site, in our DFT code, 3 runs (128 atoms): 117 to 142 s each on 8 vCPUs (AMD EPYC 9755).", "r²SCAN single points at the full cutoff, on the fine mesh with a search for lower electronic states, and on the coarse mesh, in our DFT code, 7 runs (128 to 129 atoms): 30 to 38 s each on one H100.", "single points in PBEsol, RPBE, optB86b-vdW, in our DFT code, 4 runs (128 to 129 atoms): 10 to 25 s each on one H100.", "a search for forms and paths with the learned potential PET-OMat-S 1.0, which only proposes structures (129 atoms): 963 s on 8 vCPUs (AMD EPYC).", "a stretch of the search for the lowest path, which is many r²SCAN relaxations and elastic bands, in our DFT code (129 atoms): 325 s on one H100."]}